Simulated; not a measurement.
{"series": "Pairs of F on a site of O with a defect on a site of O in polar Hf0.5Zr0.5O2 with its cations ordered, at the charge -2", "what_changes": "the partner", "about": "These values are gathered from the members' own records, and the series may have further members that aren't given here. A pair of members is compared in the methods that have both. The methods disagree on it if two put it in opposite orders, each by more than any stated margin, and it's otherwise too close to tell if one is within that margin. Signs are counted likewise. A percentage is null where the mean size is within the margin. Agreement between methods doesn't show that they're right.", "quantities": [{"quantity": "the relaxation volume with the Fermi level tied to the valence band's edge, in Å³", "methods_and_checks": ["Plane-wave PAW DFT, from supercells' stresses, with each method on its own lattice. Against measurements, and as a share of their mean size, HSE06 missed the volumes of 12 dopants in Si, Ge, GaAs and diamond by 20% on average, the pressure shifts of 16 levels in Si, Ge, GaAs and InP by 19%, and the traceless dipoles of 6 defects in Si and diamond by 26%, with every clear sign right. Most of those levels' shifts are largely the band's own. No other host was checked, and so no oxide or nitride."], "members": [{"member": "C on a site of O", "HSE06": 10.0, "DD-r²SCAN": 10.6, "r²SCAN": 10.1}, {"member": "F on a site of O", "HSE06": 5.7, "DD-r²SCAN": 5.6, "r²SCAN": 5.7}], "agreement": {"margin": 0.7, "all methods": {"on_each_member's_sign": {"agree": 2, "disagree": 0}, "on_each_pair's_order": {"agree": 1, "disagree": 0}}, "DD-r²SCAN against HSE06": {"on_each_member's_sign": {"agree": 2, "disagree": 0}, "on_each_pair's_order": {"agree": 1, "disagree": 0}, "mean_difference": 0.25, "mean_absolute_difference_as_percent_of_the_mean_size": 4.5, "mean_absolute_difference_in_changes_between_members_as_percent_of_their_mean_size": 16.3}, "r²SCAN against HSE06": {"on_each_member's_sign": {"agree": 2, "disagree": 0}, "on_each_pair's_order": {"agree": 1, "disagree": 0}, "mean_difference": 0.05, "mean_absolute_difference_as_percent_of_the_mean_size": 0.6, "mean_absolute_difference_in_changes_between_members_as_percent_of_their_mean_size": 2.3}}}]}